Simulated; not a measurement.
{"property": "migration barrier, by several methods", "host": "AlAs", "host_structure": "zinc-blende", "defect": "interstitial Co", "charge": 1, "unpaired_electrons": 2, "definition": "The highest point of the lowest path that was found on which the guest can travel without end in at least one direction, counted from the defect's lowest form (a form is a relaxed local minimum), at a fixed charge and spin. As for diffusion in equilibrium, the path needn't pass through that form, though a guest that starts there has to get out of it first. The guest may take a host atom's site while that atom stays beside it (within 3.3 Å for the lowest form, unless the path has a lower one, and about 4.7 Å on the way, or 0.3 Å more in the larger cell). It leaves out the energy to form the defect, and any trapping at others. That path is r²SCAN's, for travel in all three dimensions. A rough first look in r²SCAN tried the charges +3, +2, +1 and 0, and set aside +3, for which it had no lowest form that held its carriers. This one was taken as the lowest of the rest over part of the gap. It needn't be the stable one at a given Fermi level.", "in_every_method": "The structures are r²SCAN's, in fixed supercells on the host's r²SCAN lattice, and the other methods' values are at those. A method shares the doubts of those that it builds on. There is no zero-point, thermal or spin–orbit term, and the two functionals have no added dispersion term. The number of unpaired electrons is held. A charged cell has a uniform background, and no correction, which would nearly cancel in a barrier.", "check_against_measurements": "The measured barriers were of guests and vacancies, mostly in silicon, all under 2.1 eV, and none of a halogen. RPA+ and CCSD(T) came no nearer than r²SCAN. The search can miss a lower form or path, which no later method would mend, and a measured barrier can include trapping or be along a harder direction.", "methods": [{"method": "r²SCAN", "program": "dft", "how": "Plane-wave PAW DFT, on the host's r²SCAN lattice, with the supercell fixed and all atoms free. Forms were relaxed from many starts and joined by climbing-image elastic bands, in r²SCAN at 420 eV, in 64 sites with 2×2×2 k-points. The search then went on from its low forms and hops in 216 sites with one mean-value k-point. In all it took 61 relaxations and 24 bands in r²SCAN. r²SCAN's barrier is from single points on the deciding structures, at 520 eV with 2×2×2 k-points. Those runs were made earlier, and aren't among the times below.", "known_error": "It missed 20 measured barriers in covalent semiconductors by 0.11 eV on average (at worst 0.75 too low).", "barrier_eV": 0.8}, {"method": "HSE06", "program": "dft", "how": "r²SCAN's value, plus the change from r²SCAN to HSE06 in self-consistent single points, in 64 sites at 520 eV with 2×2×2 k-points.", "known_error": "It missed 20 measured barriers in covalent semiconductors by 0.14 eV on average (at worst 0.76 too low).", "barrier_eV": 0.81}, {"method": "RPA+ on r²SCAN's orbitals", "program": "dft", "how": "r²SCAN's value, plus the change from r²SCAN to exact exchange with random-phase correlation and a local short-range correction, evaluated once on r²SCAN's orbitals. That is for the whole cell of 64 sites at 500 eV, without the cores' correlation, at the one k-point (½, ½, 0).", "known_error": "It missed 19 measured barriers in covalent semiconductors by 0.11 eV on average (at worst 0.78 too low). Another k-point moved its change by up to 0.24 eV in a test with a small gap, and by 0.03 or less in four others.", "barrier_eV": 0.77, "each_run_with_its_scf": ["20.7 minutes on 32 vCPUs, with 23 GiB", "24.3 minutes on 32 vCPUs, with 23 GiB"]}, {"method": "RPA+ on HSE06's orbitals", "program": "dft", "how": "HSE06's value, plus the change from HSE06 to exact exchange with random-phase correlation and a local short-range correction, evaluated once on HSE06's orbitals. That is for the whole cell of 64 sites at 500 eV, without the cores' correlation, at the one k-point (½, ½, 0).", "known_error": "It missed 20 measured barriers in covalent semiconductors by 0.11 eV on average (at worst 0.77 too low). Other k-points moved its change by up to 0.05 eV in five hops in Si and Ge.", "barrier_eV": 0.79, "each_run_with_its_scf": ["36.7 minutes on 32 vCPUs, with 36 GiB", "46.6 minutes on 32 vCPUs, with 36 GiB"]}, {"method": "CCSD(T) embedded in RPA+", "program": "dft", "how": "The value in RPA+ on HSE06's orbitals, plus the change when coupled cluster with singles, doubles and perturbative triples replaces it for a region around the defect, in the same cell and at the same k-point. It keeps about 8 to 11 virtual natural orbitals for each occupied one, with an MP2 correction for more. The rest of the crystal stays in RPA+.", "known_error": "It missed 20 measured barriers in covalent semiconductors by 0.11 eV on average (at worst 0.73 too low). A larger region or more virtual orbitals moved it by up to 0.03 eV in five simple closed-shell hops.", "why_null": "It wasn't run, since a region of whole shells, with all the nearest neighbours of the atoms that change, would have over about 33 occupied orbitals, the limit that was set for these machines' memory.", "barrier_eV": null}], "structures": {"about": "r²SCAN's places in the smaller cell, in Å, of the atoms near the change, at the minimum and then at the saddle, where like atoms are paired by nearness. The saddle needn't lie beside the minimum, so the arrows needn't show a single hop, and an atom's periodic image may be nearer to the guest than the place that is shown.", "unit_cell_ang": [[5.678, 0.0, 0.0], [0.0, 5.678, 0.0], [0.0, 0.0, 5.678]], "supercell_ang": [[0.0, -11.356, 0.0], [-11.356, 0.0, 0.0], [0.0, 0.0, -11.356]], "atoms": ["Co 0.00 0.00 0.00 → -0.46 0.53 -0.52", "Al 1.48 1.47 -1.48 → 1.53 1.44 -1.49", "As 0.00 2.81 0.00 → -0.02 2.86 0.03", "As -2.81 -0.01 0.00 → -2.81 0.00 0.02", "As 0.00 -0.01 -2.82 → 0.00 -0.02 -2.90", "Al -1.47 -1.48 -1.48 → -1.43 -1.56 -1.52", "Al -1.48 1.47 1.48 → -1.48 1.51 1.60", "Al 1.48 -1.48 1.47 → 1.39 -1.42 1.41", "As 0.00 -0.01 2.81 → -0.01 0.01 2.86", "As 2.82 -0.01 0.00 → 2.84 -0.01 0.00", "As 0.00 -2.82 0.00 → 0.00 -2.87 -0.02"]}, "run_times": ["r²SCAN single point, in the DFT code, 2 runs (65 atoms): 66 to 113 s each on 16 vCPUs (AMD EPYC).", "HSE06 single point, in the DFT code, 2 runs (65 atoms): 272 to 654 s each on 16 vCPUs (AMD EPYC).", "HSE06 single point, in the DFT code (65 atoms): 312 s on 60 vCPUs (Intel Xeon).", "RPA+ single point on r²SCAN's orbitals, in the DFT code, 2 runs (65 atoms): 1,246 to 1,457 s each on 32 vCPUs (AMD EPYC).", "RPA+ single point on HSE06's orbitals, in the DFT code, 2 runs (65 atoms): 2,203 to 2,801 s each on 32 vCPUs (AMD EPYC)."]}